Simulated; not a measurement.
{"material": "Pnnm CrB₄(100) on Pnnm RuSb₂(010)", "family": "metals on semiconductors and insulators", "design": {"substrate": "RuSb2", "film": "CrB4", "fit": 1}, "method": "One abrupt interface between two stoichiometric slabs in vacuum, at 0 K, with the film strained to the substrate. Indices are on the axes of each space group's standard setting. Each crystal was relaxed beforehand in r²SCAN+rVV10 in VASP. The learned potential PET-MAD ranked its faces and endings, and with D3 chose the arrangement, and but for magnetic metals and some other magnets set the film's thinning and inner displacements and each slab's far face, which DFT holds as they are. r²SCAN+rVV10 in our DFT code (PAW, 480 eV, dipole correction) relaxed up to 6 Å on each side of the interface, and the same atoms of each slab alone, for up to three pairs of endings. The values are those of the pair with the highest work of separation less the cost of its two cuts, which is the potential's less what the bare slabs gain in DFT. Band edges are those of the unstrained bulk crystals in HSE06, plus any spin–orbit shift from r²SCAN in VASP, lined up by the atoms' potentials in each slab's middle, and followed to the interface along any field there.", "check_against_measurements": {"summary": "The barriers were compared with published measurements on 249 pairs, whatever face was measured and with a pair's two barriers related by its measured gap, and were 0.45 eV off for electrons and 0.53 for holes (root mean square), with the largest misses on wide gaps. Their differences between two substrates under one metal beat predicting none, though for electrons only narrowly without the gaps of over 5 eV, but those between two metals on one substrate didn't: they were 0.44 eV off against 0.38, though 70% of those measured at 0.2 eV or more had the right sign. The works were compared with those of 62 pairs, mostly from liquid drops on ceramics or glass and then raised by 28% (the median by which the solid metals' calculated surface energies exceed their liquids' measured surface tensions), and were 0.76 J/m² too high on average, most of all on nitrides, SiC and diamond, and their differences were worse than predicting none (1.04 against 0.54 J/m²). The dipole is unchecked. Where two metals' barriers were calculated to differ by 0.65 eV or more, the measured difference was typically a third of that, so a ranking of metals is the calculation's, and may not hold in real contacts. The 25 electron barriers that were calculated at 0.6 eV or less, with 1.5 eV or more for holes, were 0.5 eV too low on average. About a fifth of the library was added after this comparison: most of its magnets, ordered alloys and semimetals, every crystal of over 24 atoms, and those with Pr, Nd or a noble gas. Eleven electron barriers with those metals, seven of them Cr's, were then 0.77 eV off, or 0.43 without Cr on BN, which was 2.2 eV too low. Three more were stopped unfinished.", "properties": {"electron barrier": {"bar": "missed, with an error in a change of substrate of 0.63 eV, against a bar of 0.40 and 1.31 for predicting no change", "least_change_taken_as_resolved": "0.65 eV"}, "hole barrier": {"bar": "missed, with an error in a change of substrate of 0.80 eV, against a bar of 0.40 and 1.71 for predicting no change", "least_change_taken_as_resolved": "0.8 eV"}}, "failed": {"a barrier's change between two metals on one substrate": "an error of 0.44 eV, against a bar of 0.40 and 0.38 for predicting no change", "work of separation": "an error in a change of 1.04 J/m², against a bar of 0.45 and 0.54 for predicting no change"}}, "known_limit": "Against measurements of liquid metals on crystals with a gap, this method's works of separation did worse than predicting no change. They are those of ideal, clean faces, and can be many times the measured ones, above all on diamond, SiC and nitrides.", "warnings": ["Nothing tests how far the two crystals would react in time, or whether this interface could be grown. Other faces, endings or oxygen contents can give very different values."], "caution": "Some of these results are doubtful; see the notes after them.", "substrate": {"formula": "RuSb2", "space_group": "Pnnm", "lattice_lengths_A": [5.96, 6.696, 3.201], "face": "(010)", "cells_in_the_ending": 1, "outer_planes_before_relaxing": "Sb, Ru at 0.9 Å, Sb at 1.9 Å", "on_the_relaxed_bare_face": "each element's outermost atom lies at a depth of 0.0 Å for Sb and 1.1 Å for Ru", "hse06_gap_eV": 0.52, "r2scan_rvv10_gap_without_spin_orbit_coupling_eV": 0.17, "spin_orbit_coupling_included": true, "bare_ionisation_energy_eV": 5.33, "bare_electron_affinity_eV": 4.81}, "film": {"formula": "CrB4", "space_group": "Pnnm", "lattice_lengths_A": [4.706, 5.452, 2.845], "face": "(100)", "cells_in_the_ending": 1, "outer_planes_before_relaxing": "Cr, B₂ at 0.9 Å, B₂ at 1.4 Å, Cr at 2.4 Å", "on_the_relaxed_bare_face": "each element's outermost atom lies at a depth of 0.0 Å for Cr and 0.8 Å for B", "note": "The lattice lengths are the unstrained crystal's, and the bare levels the strained film's.", "bare_work_function_eV": 3.73}, "fit": "6 cells of CrB₄(100) on 5 of RuSb₂(010), with [001] along [10-2], in 95.4 Å² and 255 atoms; the film is strained by +2.5% and +0.0% in the plane and −0.4% along its normal", "values": {"electron_barrier_eV": -0.08, "hole_barrier_eV": 0.6, "work_of_separation_J_per_m2": 2.61, "shortest_distance_across_A": 2.33, "interface_dipole_eV": -1.0}, "standard_errors": {"electron_barrier_eV": 0.2, "hole_barrier_eV": 0.2, "interface_dipole_eV": 0.2}, "definitions": {"electron_barrier_eV": "The substrate's conduction edge less the Fermi level.", "hole_barrier_eV": "The Fermi level less the substrate's valence edge.", "work_of_separation_J_per_m2": "The energy to part the interface into two relaxed slabs, with the film still strained.", "shortest_distance_across_A": "The shortest distance between an atom of the substrate and one of the film.", "interface_dipole_eV": "How far joining raises the film's levels against the substrate's, from where a common vacuum level puts them.", "standard_errors": "Rough allowances for tied endings, a field in a slab, charge in r²SCAN's bands or a semimetal's gap on the k-mesh. They aren't statistical, and leave out the method's own error."}, "search": ["the learned potential PET-MAD, with D3's dispersion, relaxed 48 placings of 3 pairs of endings, and has a work of separation of 2.61 J/m² for this one", "RuSb₂ ends, before relaxing and in one cell of its face, in Sb, Ru at 0.9 Å, Sb at 1.9 Å", "CrB₄ ends, before relaxing and in one cell of its face, in Cr, B₂ at 0.9 Å, B₂ at 1.4 Å, Cr at 2.4 Å"], "other_endings": ["in the same DFT with CrB₄ ending in B, B at 0.5 Å, Cr at 1.3 Å, B₂ at 2.2 Å (the cut goes through a plane of B₃, and leaves it partly filled, with B), which ranks 0.91 J/m² behind: electron barrier −0.11 eV, hole barrier 0.63 eV, dipole −0.03 eV and work of separation 1.67 J/m², with a bare work function of 4.67 eV for CrB₄ and B–Ru nearest across (its joined cell's furthest atom, of B, moved 1.70 Å; less sure, for charge in r²SCAN's own bands, a negative barrier, states deep in a bare slab's gap and a rearranged joined cell)", "in the same DFT with CrB₄ ending in B₂, B₂ at 0.7 Å, Cr at 1.6 Å, B₂ at 2.5 Å, which ranks 0.99 J/m² behind: electron barrier −0.04 eV, hole barrier 0.57 eV, dipole −0.17 eV and work of separation 1.61 J/m², with a bare work function of 4.60 eV for CrB₄ and B–Sb nearest across (its joined cell's furthest atom, of Sb, moved 0.53 Å; less sure, for charge in r²SCAN's own bands, a negative barrier and states deep in a bare slab's gap)"], "bonding": "shortest distance across 2.33 Å (B–Sb, the film's atom first); contacts within 1.17 times their covalent radii and 0.7 Å of both atoms' shortest: B–Sb 2.1 per nm² at 2.33–2.49 Å, Cr–Ru 6.3 per nm² at 2.37–3.25 Å, Cr–Sb 9.4 per nm² at 2.43–2.89 Å", "structure": {"cell_A": [[-6.402, 5.96, 0.0], [-9.604, -5.96, 0.0], [0.0, 0.0, 48.0]], "symbols": "Sb Ru Sb Sb Ru Sb Sb Ru Sb Sb Ru Sb Sb Ru Sb Sb Ru Sb Sb Ru Sb Sb Ru Sb Sb Ru Sb Sb Ru Sb Sb Ru Sb Sb Ru Sb Sb Ru Sb Sb Ru Sb Sb Ru Sb Sb Ru Sb Sb Ru Sb Sb Ru Sb Sb Ru Sb Sb Ru Sb Sb Ru Sb Sb Ru Sb Sb Ru Sb Sb Ru Sb Sb Ru Sb Sb Ru Sb Sb Ru Sb Sb Ru Sb Sb Ru Sb Sb Ru Sb Sb Ru Sb Sb Ru Sb Sb Ru Sb Sb Ru Sb Sb Ru Sb B B B B Cr B B B B Cr B B B B Cr B B B B Cr B B B B Cr B B B B Cr B B B B Cr B B B B Cr B B B B Cr B B B B Cr B B B B Cr B B B B Cr B B B B Cr B B B B Cr B B B B Cr B B B B Cr B B B B Cr B B B B Cr B B B B Cr B B B B Cr B B B B Cr B B B B Cr B B B B Cr B B B B Cr B B B B Cr B B B B Cr B B B B Cr B B B B Cr B B B B Cr B B B B Cr", "substrate_atoms": 105, "positions_from_the_learned_potential_A": [[-4.8, -1.86, 7.02], [-12.8, -0.08, 8.16], [-11.2, 1.88, 8.94], [-6.4, -1.1, 10.46], [-11.21, 2.97, 11.38], [-12.8, 1.08, 12.33], [-4.8, -1.9, 13.78], [-12.8, 0.0, 14.73], [-11.2, 1.9, 15.68], [-6.4, -1.08, 17.13], [-4.8, -2.98, 18.08], [-12.8, 1.08, 19.03], [-4.8, -1.9, 20.48], [-12.8, 0.0, 21.43], [-11.2, 1.9, 22.38], [-6.4, -1.08, 23.83], [-4.82, -2.92, 24.76], [-12.85, 1.07, 25.72], [-4.78, -1.35, 27.06], [-12.79, -0.03, 28.23], [-11.46, 2.21, 28.33], [-8.0, 4.1, 7.02], [-9.6, -0.08, 8.16], [-8.0, 1.88, 8.94], [-3.2, -1.1, 10.46], [-8.01, 2.97, 11.38], [-9.6, 1.08, 12.33], [-8.0, 4.06, 13.78], [-9.6, 0.0, 14.73], [-8.0, 1.9, 15.68], [-3.2, -1.08, 17.13], [-8.0, 2.98, 18.08], [-9.6, 1.08, 19.03], [-8.0, 4.06, 20.48], [-9.6, 0.0, 21.43], [-8.0, 1.9, 22.38], [-3.2, -1.08, 23.83], [-8.0, 2.98, 24.77], [-9.62, 1.12, 25.66], [-7.9, 4.09, 27.11], [-9.76, 0.17, 28.16], [-8.15, 2.06, 29.1], [-4.8, 4.1, 7.02], [-6.4, -0.08, 8.16], [-4.8, 1.88, 8.94], [-6.4, 4.86, 10.46], [-4.8, 2.97, 11.38], [-6.4, 1.08, 12.33], [-4.8, 4.06, 13.78], [-6.4, 0.0, 14.73], [-4.8, 1.9, 15.68], [-6.4, 4.87, 17.13], [-4.8, 2.98, 18.08], [-6.4, 1.08, 19.03], [-4.8, 4.06, 20.48], [-6.4, 0.0, 21.43], [-4.8, 1.9, 22.38], [-6.4, 4.87, 23.83], [-4.79, 2.95, 24.85], [-6.47, 1.07, 25.75], [-4.7, 3.9, 27.4], [-6.83, -0.02, 28.17], [-4.81, 1.19, 29.09], [-11.21, -1.86, 7.02], [-3.2, -0.08, 8.16], [-11.2, -4.08, 8.94], [-12.81, -1.1, 10.46], [-11.21, -2.99, 11.38], [-3.2, 1.08, 12.33], [-11.2, -1.9, 13.78], [-3.2, 0.0, 14.73], [-11.2, -4.06, 15.68], [-12.8, -1.08, 17.13], [-11.2, -2.98, 18.08], [-3.2, 1.08, 19.03], [-11.2, -1.9, 20.48], [-3.2, 0.0, 21.43], [-11.2, -4.06, 22.38], [-12.8, -1.08, 23.83], [-11.19, -2.95, 24.74], [-3.12, 1.09, 25.69], [-11.21, -1.68, 27.01], [-2.76, 0.08, 28.03], [-10.88, -3.85, 28.67], [-8.0, -1.86, 7.02], [-6.4, 5.88, 8.16], [-8.0, -4.08, 8.94], [-9.61, -1.1, 10.46], [-8.01, -2.99, 11.38], [-9.6, -4.87, 12.33], [-8.0, -1.9, 13.78], [0.0, 0.0, 14.73], [-8.0, -4.06, 15.68], [-9.6, -1.08, 17.13], [-8.0, -2.98, 18.08], [-9.6, -4.87, 19.03], [-8.0, -1.9, 20.48], [0.0, 0.0, 21.43], [-8.0, -4.06, 22.38], [-9.6, -1.08, 23.83], [-8.02, -2.98, 24.82], [-9.57, -4.91, 25.69], [-8.18, -1.88, 27.24], [-15.84, -0.14, 28.13], [-8.0, -4.18, 29.16], [-8.08, -2.05, 40.98], [-10.45, -4.58, 40.73], [-9.75, -1.72, 40.93], [-10.9, -2.92, 40.53], [-8.56, -0.43, 39.79], [-9.95, -1.92, 38.99], [-11.11, -3.15, 38.65], [-8.18, -2.17, 38.47], [-10.73, -4.88, 38.16], [-9.37, -3.43, 37.4], [-7.99, -1.96, 36.63], [-10.55, -4.69, 36.34], [-9.75, -1.71, 36.13], [-10.93, -2.95, 35.83], [-8.57, -0.44, 35.06], [-9.93, -1.89, 34.29], [-11.12, -3.14, 34.01], [-8.16, -2.13, 33.73], [-10.7, -4.85, 33.62], [-9.39, -3.43, 32.75], [-8.07, -2.03, 31.8], [-10.63, -4.75, 31.7], [-9.79, -1.78, 31.37], [-11.0, -3.06, 31.3], [-8.61, -0.41, 30.35], [-2.21, -0.07, 40.98], [-4.59, -2.6, 40.73], [-3.89, 0.27, 40.93], [-5.03, -0.94, 40.53], [-2.69, 1.55, 39.79], [-4.08, 0.07, 38.99], [-5.24, -1.16, 38.65], [-2.31, -0.18, 38.47], [-4.86, -2.89, 38.16], [-3.5, -1.44, 37.4], [-2.13, 0.03, 36.63], [-4.68, -2.71, 36.34], [-3.89, 0.27, 36.13], [-5.06, -0.97, 35.83], [-2.7, 1.54, 35.06], [-4.06, 0.09, 34.29], [-5.24, -1.17, 34.0], [-2.28, -0.15, 33.72], [-4.85, -2.89, 33.55], [-3.51, -1.47, 32.74], [-2.26, -0.1, 31.77], [-4.7, -2.74, 31.51], [-3.98, 0.24, 31.43], [-5.16, -1.06, 31.31], [-2.72, 1.48, 30.52], [-12.35, 1.92, 40.98], [-14.72, -0.61, 40.73], [-7.62, -3.7, 40.93], [-8.76, -4.91, 40.53], [-6.42, -2.42, 39.79], [-7.82, -3.9, 38.99], [-8.97, -5.13, 38.65], [-12.45, 1.8, 38.47], [-15.0, -0.91, 38.16], [-13.63, 0.55, 37.4], [-12.26, 2.01, 36.63], [-14.82, -0.72, 36.34], [-7.62, -3.7, 36.13], [-8.79, -4.94, 35.83], [-6.43, -2.43, 35.06], [-7.78, -3.87, 34.28], [-8.96, -5.13, 34.03], [-12.42, 1.83, 33.72], [-14.97, -0.88, 33.56], [-13.65, 0.52, 32.73], [-12.31, 1.93, 31.81], [-14.88, -0.76, 31.58], [-7.64, -3.72, 31.43], [-8.92, -5.04, 31.41], [-6.44, -2.4, 30.37], [-6.48, 3.91, 40.98], [-8.85, 1.38, 40.73], [-8.15, 4.24, 40.93], [-9.29, 3.04, 40.53], [-6.96, 5.53, 39.79], [-8.35, 4.04, 38.99], [-9.51, 2.81, 38.65], [-6.58, 3.79, 38.47], [-9.13, 1.08, 38.16], [-7.77, 2.53, 37.4], [-6.39, 4.0, 36.63], [-8.95, 1.27, 36.34], [-8.15, 4.25, 36.13], [-9.33, 3.01, 35.83], [-6.97, 5.52, 35.06], [-8.31, 4.08, 34.28], [-9.5, 2.83, 34.02], [-6.54, 3.84, 33.72], [-9.1, 1.11, 33.63], [-7.77, 2.52, 32.76], [-6.49, 3.91, 31.71], [-9.0, 1.16, 31.76], [-8.2, 4.18, 31.37], [-9.38, 2.86, 31.34], [-7.01, 5.57, 30.36], [-10.21, -0.07, 40.98], [-12.59, -2.6, 40.73], [-11.89, 0.27, 40.93], [-13.03, -0.94, 40.53], [-10.69, 1.55, 39.79], [-12.08, 0.07, 38.99], [-13.24, -1.16, 38.65], [-10.32, -0.18, 38.47], [-12.87, -2.89, 38.16], [-11.5, -1.44, 37.4], [-10.13, 0.03, 36.63], [-12.69, -2.71, 36.34], [-11.89, 0.27, 36.13], [-13.06, -0.97, 35.83], [-10.7, 1.54, 35.06], [-12.06, 0.09, 34.28], [-13.24, -1.17, 34.0], [-10.29, -0.15, 33.73], [-12.89, -2.89, 33.51], [-11.52, -1.46, 32.73], [-10.22, -0.13, 31.8], [-12.72, -2.7, 31.49], [-11.94, 0.22, 31.37], [-13.16, -1.02, 31.19], [-10.6, 1.42, 30.47], [-4.34, 1.92, 40.98], [-6.72, -0.61, 40.73], [-6.02, 2.26, 40.93], [-7.16, 1.05, 40.53], [-4.82, 3.54, 39.79], [-6.22, 2.05, 38.99], [-7.37, 0.83, 38.65], [-4.45, 1.8, 38.47], [-7.0, -0.91, 38.16], [-5.63, 0.55, 37.4], [-4.26, 2.01, 36.63], [-6.82, -0.72, 36.34], [-6.02, 2.26, 36.13], [-7.19, 1.02, 35.83], [-4.83, 3.53, 35.06], [-6.19, 2.1, 34.29], [-7.36, 0.83, 34.03], [-4.44, 1.83, 33.76], [-6.99, -0.89, 33.57], [-5.68, 0.55, 32.74], [-4.3, 1.99, 31.92], [-6.85, -0.74, 31.54], [-6.05, 2.24, 31.41], [-7.29, 0.94, 31.38], [-4.85, 3.56, 30.29]], "relaxed_positions_A": [[-4.8, -1.86, 7.02], [-12.8, -0.08, 8.16], [-11.2, 1.88, 8.94], [-6.4, -1.1, 10.46], [-11.21, 2.97, 11.38], [-12.8, 1.08, 12.33], [-4.8, -1.9, 13.78], [-12.8, 0.0, 14.73], [-11.2, 1.9, 15.68], [-6.4, -1.08, 17.13], [-4.8, -2.98, 18.08], [-12.8, 1.08, 19.03], [-4.8, -1.9, 20.48], [-12.8, 0.0, 21.43], [-11.2, 1.9, 22.38], [-6.4, -1.08, 23.83], [-4.83, -2.93, 24.75], [-12.84, 1.08, 25.73], [-4.76, -1.38, 27.03], [-12.82, -0.07, 28.23], [-11.45, 2.19, 28.33], [-8.0, 4.1, 7.02], [-9.6, -0.08, 8.16], [-8.0, 1.88, 8.94], [-3.2, -1.1, 10.46], [-8.01, 2.97, 11.38], [-9.6, 1.08, 12.33], [-8.0, 4.06, 13.78], [-9.6, 0.0, 14.73], [-8.0, 1.9, 15.68], [-3.2, -1.08, 17.13], [-8.0, 2.98, 18.08], [-9.6, 1.08, 19.03], [-8.0, 4.06, 20.48], [-9.6, 0.0, 21.43], [-8.0, 1.9, 22.38], [-3.2, -1.08, 23.83], [-7.99, 2.98, 24.76], [-9.62, 1.12, 25.67], [-7.92, 4.06, 27.12], [-9.74, 0.2, 28.13], [-8.1, 2.02, 29.11], [-4.8, 4.1, 7.02], [-6.4, -0.08, 8.16], [-4.8, 1.88, 8.94], [-6.4, 4.86, 10.46], [-4.8, 2.97, 11.38], [-6.4, 1.08, 12.33], [-4.8, 4.06, 13.78], [-6.4, 0.0, 14.73], [-4.8, 1.9, 15.68], [-6.4, 4.87, 17.13], [-4.8, 2.98, 18.08], [-6.4, 1.08, 19.03], [-4.8, 4.06, 20.48], [-6.4, 0.0, 21.43], [-4.8, 1.9, 22.38], [-6.4, 4.87, 23.83], [-4.79, 2.95, 24.85], [-6.46, 1.08, 25.75], [-4.72, 3.87, 27.45], [-6.82, -0.02, 28.12], [-4.81, 1.09, 29.16], [-11.21, -1.86, 7.02], [-3.2, -0.08, 8.16], [-11.2, -4.08, 8.94], [-12.81, -1.1, 10.46], [-11.21, -2.99, 11.38], [-3.2, 1.08, 12.33], [-11.2, -1.9, 13.78], [-3.2, 0.0, 14.73], [-11.2, -4.06, 15.68], [-12.8, -1.08, 17.13], [-11.2, -2.98, 18.08], [-3.2, 1.08, 19.03], [-11.2, -1.9, 20.48], [-3.2, 0.0, 21.43], [-11.2, -4.06, 22.38], [-12.8, -1.08, 23.83], [-11.18, -2.95, 24.75], [-3.13, 1.11, 25.71], [-11.19, -1.65, 27.0], [-2.73, 0.1, 28.05], [-10.85, -3.82, 28.67], [-8.0, -1.86, 7.02], [-6.4, 5.88, 8.16], [-8.0, -4.08, 8.94], [-9.61, -1.1, 10.46], [-8.01, -2.99, 11.38], [-9.6, -4.87, 12.33], [-8.0, -1.9, 13.78], [0.0, 0.0, 14.73], [-8.0, -4.06, 15.68], [-9.6, -1.08, 17.13], [-8.0, -2.98, 18.08], [-9.6, -4.87, 19.03], [-8.0, -1.9, 20.48], [0.0, 0.0, 21.43], [-8.0, -4.06, 22.38], [-9.6, -1.08, 23.83], [-8.02, -2.99, 24.82], [-9.58, -4.9, 25.7], [-8.16, -1.89, 27.27], [-15.85, -0.13, 28.15], [-7.98, -4.23, 29.21], [-8.08, -2.05, 40.99], [-10.46, -4.58, 40.74], [-9.76, -1.71, 40.94], [-10.9, -2.92, 40.54], [-8.56, -0.42, 39.8], [-9.96, -1.91, 39.0], [-11.11, -3.14, 38.67], [-8.19, -2.16, 38.48], [-10.74, -4.87, 38.17], [-9.37, -3.42, 37.41], [-8.0, -1.95, 36.65], [-10.56, -4.69, 36.35], [-9.76, -1.7, 36.14], [-10.93, -2.95, 35.85], [-8.57, -0.44, 35.07], [-9.94, -1.89, 34.29], [-11.12, -3.13, 34.0], [-8.17, -2.13, 33.74], [-10.73, -4.86, 33.56], [-9.38, -3.42, 32.76], [-8.04, -1.99, 31.86], [-10.61, -4.72, 31.69], [-9.76, -1.75, 31.37], [-10.97, -3.02, 31.25], [-8.57, -0.4, 30.4], [-2.21, -0.06, 40.99], [-4.59, -2.59, 40.74], [-3.89, 0.28, 40.94], [-5.03, -0.93, 40.54], [-2.69, 1.56, 39.8], [-4.09, 0.08, 39.0], [-5.24, -1.15, 38.67], [-2.32, -0.17, 38.48], [-4.87, -2.88, 38.17], [-3.5, -1.43, 37.41], [-2.13, 0.03, 36.65], [-4.69, -2.7, 36.35], [-3.89, 0.28, 36.14], [-5.06, -0.96, 35.85], [-2.7, 1.55, 35.07], [-4.08, 0.09, 34.3], [-5.25, -1.16, 34.0], [-2.3, -0.16, 33.75], [-4.86, -2.89, 33.51], [-3.52, -1.45, 32.75], [-2.2, -0.04, 31.86], [-4.69, -2.72, 31.53], [-3.94, 0.27, 31.49], [-5.15, -1.04, 31.34], [-2.72, 1.49, 30.52], [-12.35, 1.93, 40.99], [-14.73, -0.6, 40.74], [-7.63, -3.69, 40.94], [-8.77, -4.9, 40.54], [-6.43, -2.41, 39.8], [-7.82, -3.9, 39.0], [-8.98, -5.13, 38.67], [-12.46, 1.81, 38.48], [-15.01, -0.9, 38.17], [-13.64, 0.55, 37.41], [-12.27, 2.02, 36.65], [-14.83, -0.71, 36.35], [-7.63, -3.69, 36.14], [-8.8, -4.93, 35.85], [-6.44, -2.42, 35.07], [-7.79, -3.88, 34.29], [-8.97, -5.12, 34.02], [-12.43, 1.83, 33.73], [-14.99, -0.89, 33.51], [-13.65, 0.55, 32.74], [-12.28, 1.97, 31.85], [-14.87, -0.74, 31.59], [-7.62, -3.69, 31.45], [-8.89, -5.02, 31.39], [-6.43, -2.35, 30.36], [-6.48, 3.91, 40.99], [-8.86, 1.38, 40.74], [-8.16, 4.25, 40.94], [-9.3, 3.04, 40.54], [-6.96, 5.54, 39.8], [-8.36, 4.05, 39.0], [-9.51, 2.82, 38.67], [-6.59, 3.8, 38.48], [-9.14, 1.09, 38.17], [-7.77, 2.54, 37.41], [-6.4, 4.01, 36.65], [-8.96, 1.27, 36.35], [-8.16, 4.25, 36.14], [-9.33, 3.01, 35.85], [-6.97, 5.52, 35.07], [-8.33, 4.07, 34.29], [-9.51, 2.83, 34.01], [-6.56, 3.83, 33.74], [-9.12, 1.11, 33.59], [-7.77, 2.54, 32.79], [-6.46, 3.96, 31.77], [-9.0, 1.2, 31.76], [-8.19, 4.23, 31.39], [-9.36, 2.92, 31.3], [-7.01, 5.59, 30.38], [-10.22, -0.06, 40.99], [-12.59, -2.59, 40.74], [-11.89, 0.28, 40.94], [-13.04, -0.93, 40.54], [-10.7, 1.56, 39.8], [-12.09, 0.08, 39.0], [-13.25, -1.15, 38.67], [-10.32, -0.17, 38.48], [-12.87, -2.88, 38.17], [-11.51, -1.43, 37.41], [-10.14, 0.03, 36.65], [-12.69, -2.7, 36.35], [-11.89, 0.28, 36.14], [-13.07, -0.96, 35.85], [-10.71, 1.55, 35.07], [-12.07, 0.09, 34.28], [-13.24, -1.16, 33.99], [-10.3, -0.16, 33.73], [-12.89, -2.89, 33.48], [-11.52, -1.44, 32.74], [-10.2, -0.09, 31.82], [-12.7, -2.69, 31.51], [-11.93, 0.24, 31.38], [-13.13, -1.0, 31.17], [-10.58, 1.45, 30.48], [-4.35, 1.93, 40.99], [-6.73, -0.6, 40.74], [-6.03, 2.27, 40.94], [-7.17, 1.06, 40.54], [-4.83, 3.55, 39.8], [-6.22, 2.06, 39.0], [-7.38, 0.83, 38.67], [-4.45, 1.81, 38.48], [-7.0, -0.9, 38.17], [-5.64, 0.55, 37.41], [-4.27, 2.02, 36.65], [-6.82, -0.71, 36.35], [-6.03, 2.27, 36.14], [-7.2, 1.03, 35.85], [-4.84, 3.54, 35.07], [-6.21, 2.09, 34.31], [-7.37, 0.84, 34.02], [-4.44, 1.84, 33.77], [-7.0, -0.89, 33.52], [-5.66, 0.56, 32.75], [-4.28, 2.04, 31.95], [-6.85, -0.71, 31.58], [-6.04, 2.28, 31.43], [-7.3, 0.97, 31.38], [-4.82, 3.54, 30.32]], "largest_force_eV_per_A": 0.043}, "notes_on_the_results": {"warnings": ["Alone, the slab of RuSb₂ has states deep in its gap, as a face that isn't fully reconstructed does. Its bare levels, the dipole and the work may therefore be far from a real surface's, and so may the line-up where the crystals hardly bond.", "The Fermi level has reached r²SCAN's own conduction band, whose carriers hold it back, so the barriers are less sure. The edges are read just behind the relaxed atoms.", "A negative barrier's size isn't reliable, since the edges were corrected after the charge had settled, and the k-mesh misses the band's extremum. It means that there is little or no barrier, and that the other is about the gap."]}, "run_times": ["structure search with the learned potential PET-MAD and D3 (255 atoms): 588 s on 16 vCPUs (AMD EPYC).", "r²SCAN+rVV10 potentials and edges of a bulk crystal in our DFT code (6 atoms): 5 s on 16 vCPUs (AMD EPYC).", "HSE06 band edges of a bulk crystal in our DFT code (6 atoms): 38 s on 16 vCPUs (Intel Xeon).", "r²SCAN+rVV10 relaxation of a slab in our DFT code, 7 runs (105 to 255 atoms): 168 to 3,032 s each on 16 vCPUs (AMD EPYC, Intel Xeon).", "r²SCAN+rVV10 single point of a slab in our DFT code, 3 runs (255 atoms): 548 to 637 s each on 60 vCPUs (AMD EPYC, Intel Xeon).", "r²SCAN+rVV10 single point of a slab in our DFT code, 4 runs (105 to 150 atoms): 163 to 239 s each on 16 vCPUs (Intel Xeon)."]}